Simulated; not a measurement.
{"formula": "MgSe2O7", "space_group": "P-1", "property": "dielectric response", "method": {"name": "r²SCAN perturbation theory, at 0 K", "program": "dft", "known_error": "In our tests against measurements, in r²SCAN, electronic permittivities of main-group and closed-shell compounds were typically 4% too high (65 crystals), and static ones under 20 were 4% off (85, mostly measured at room temperature)."}, "notes": ["The indices and the reflectance, at normal incidence, hold well below the gap and above the vibrations, and the polarisability is by Clausius and Mossotti's relation. A single permittivity is a mean over directions, and the single index and the reflectance follow from the mean electronic permittivity. The principal indices are listed lowest first, and the birefringence is their spread.", "Tensors have x along a and y in the plane of a and b, and a Born tensor is that of the atom at its site's listed position, with a row for each direction of the field. An element's sites are numbered in the structure's order.", "The listed frequencies are harmonic, at Γ and transverse, with each degenerate set given once. Stability away from Γ wasn't calculated.", "The remaining notes are on the crystal's structure and ground state.", "The gap in r²SCAN is typically 20 to 30% too narrow, by our tests."], "values": {"static_permittivity": 5.1, "electronic_permittivity": 2.54, "ionic_permittivity": 2.56, "refractive_index": 1.59, "principal_refractive_indices": [1.57, 1.585, 1.628], "birefringence": 0.059, "reflectance_below_the_gap": 0.053, "electronic_polarisability_Å3_per_formula_unit": 12.2, "static_permittivity_tensor": [[5.12, 0.37, 0.08], [0.37, 5.65, 0.6], [0.08, 0.6, 4.55]], "electronic_permittivity_tensor": [[2.54, 0.06, 0], [0.06, 2.61, 0.04], [0, 0.04, 2.48]], "born_charges_e": [{"site": "Mg1", "mean": 2.61, "tensor": [[2.63, 0.23, -0.43], [-0.42, 2.97, -0.05], [0.53, 0.19, 2.24]]}, {"site": "Mg2", "mean": 2.3, "tensor": [[2.73, -0.22, 0.37], [-0.15, 1.54, -0.02], [-0.59, 0.1, 2.63]]}, {"site": "Se1", "mean": 3.31, "tensor": [[3.18, 0.07, 0.26], [0.49, 3.44, 0.3], [0.16, -0.41, 3.29]]}, {"site": "Se2", "mean": 3.29, "tensor": [[3.16, 0.34, -0.24], [0.21, 3.78, 0.11], [-0.14, 0.64, 2.92]]}, {"site": "O1", "mean": -1.34, "tensor": [[-0.9, 0.04, -0.07], [0.09, -1.84, 0.65], [-0.1, 0.61, -1.3]]}, {"site": "O2", "mean": -1.2, "tensor": [[-1.37, -0.17, 0.35], [-0.08, -0.84, 0], [0.5, 0.19, -1.39]]}, {"site": "O3", "mean": -1.23, "tensor": [[-1.44, 0.31, 0.32], [0.56, -1.27, -0.25], [0.24, -0.3, -0.99]]}, {"site": "O4", "mean": -1.5, "tensor": [[-1.02, -0.72, -0.15], [-0.72, -2.47, -0.37], [-0.14, -0.41, -1.01]]}, {"site": "O5", "mean": -1.23, "tensor": [[-1.7, 0.38, -0.42], [0.15, -0.82, 0.1], [-0.35, 0.24, -1.17]]}, {"site": "O6", "mean": -1.33, "tensor": [[-1.55, -0.4, -0.41], [-0.48, -1.26, -0.33], [-0.47, -0.32, -1.19]]}, {"site": "O7", "mean": -1.2, "tensor": [[-1.05, 0.16, 0.39], [0.07, -0.97, -0.17], [0.34, -0.38, -1.59]]}], "infrared_active_frequencies_cm-1": [89, 107, 136, 148, 163, 175, 205, 212, 239, 259, 271, 294, 316, 318, 336, 372, 374, 383, 391, 441, 445, 467, 558, 658, 914, 932, 955, 960, 973, 978], "permittivity_that_each_adds": [0.0, 0.01, 0.01, 0.08, 0.15, 0.02, 0.04, 0.06, 0.12, 0.36, 0.2, 0.08, 0.07, 0.33, 0.13, 0.17, 0.18, 0.02, 0.01, 0.04, 0.03, 0.04, 0.04, 0.15, 0.01, 0.03, 0.06, 0.03, 0.06, 0.03], "other_optical_frequencies_cm-1": [52, 72, 79, 111, 113, 142, 167, 176, 235, 242, 257, 302, 340, 342, 357, 368, 412, 420, 439, 572, 637, 909, 939, 946, 949, 961, 1018], "highest_polar_longitudinal_frequency_cm-1": 1024}, "structure": {"cell": {"a": 5.083, "b": 7.371, "c": 8.407, "alpha": 92.03, "beta": 93.56, "gamma": 106.75}, "sites": [["Mg", "1a", 0, 0, 0], ["Mg", "1h", 0.5, 0.5, 0.5], ["Se", "2i", 0.0346, 0.6481, 0.2687], ["Se", "2i", 0.3753, 0.7555, 0.8112], ["O", "2i", 0.1179, 0.8316, 0.1636], ["O", "2i", 0.1318, 0.3302, 0.5775], ["O", "2i", 0.1567, 0.876, 0.8171], ["O", "2i", 0.2, 0.5211, 0.8691], ["O", "2i", 0.2925, 0.5649, 0.3031], ["O", "2i", 0.3801, 0.193, 0.0484], ["O", "2i", 0.4604, 0.7313, 0.6313]], "relaxed_in": "r²SCAN", "starting_structure": "a guess, made by putting other elements into another crystal's structure, and relaxing or resizing it with learned potentials"}, "ground_state": {"method": "r²SCAN", "program": "dft", "energy_above_hull_meV_per_atom": 17, "magnetic_order": "none"}, "notes_on_the_results": {"notes": ["Of the 2.56 that the ions add to the mean permittivity, 0.36 comes from the vibration at 259 cm⁻¹ (kinetic energy 48% O, 40% Mg and 12% Se) and 0.33 from that at 318 cm⁻¹ (49% O, 39% Mg and 12% Se). The lowest vibration that adds 0.1 or more is at 163 cm⁻¹ (85% O and 12% Mg), and adds 0.15. The polar vibrations' mean frequency, weighted by what each adds and taken over inverse squares, is 293 cm⁻¹. That leaves out those under 163 cm⁻¹, which together add only 0.10.", "The lowest optical vibration's kinetic energy is 54% Se and 46% O, and the highest one's 78% O and 22% Se.", "The structure's symmetry forbids piezoelectricity."]}, "run_times": {"this_property": ["r²SCAN DFPT Γ-point phonons, permittivity and Born charges with their ground state (20 atoms, 36 k-points, further k-points of its own for the field's response): 45 s on 16 vCPUs (AMD EPYC)."]}}